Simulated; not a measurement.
{"subject": "Diffusion of the Al vacancy along the coincidence interface of RuAl(110) with Ti(0001)", "series": ["Vacancies, alone or with a guest, diffusing along the coincidence interface of RuAl(110) with Ti(0001), in which the moving element changes", "Diffusion of the Al vacancy along interfaces of RuAl (CsCl type), in which the liner or cap changes"], "method": "Plane-wave PAW r²SCAN, at a cutoff of 450 eV, with no spin–orbit coupling, zero-point energy, tunnelling or entropy. The periodic cell has 192 sites and one defect, 9.9 Å from its images. Its size is fixed, as are the atoms at its second interface, 12.8 Å away through the RuAl and 9.4 Å on the other side. The perfect crystal's cell has 128 sites, and meshes that are about as dense. A learned potential proposed the defect's forms and the hops between them, some of several atoms at once, from 4.5 Å into the RuAl, where heights are negative, to 1.0 Å beyond the interface. An optimiser of ours then relaxed on r²SCAN's forces the forms that might be lowest, and the forms and saddles of the lowest routes, aiming at 0.03 eV/Å, on 3 k-points and with a Gaussian smearing of 0.25 eV. Those runs had no spin. Hops in which atoms pass from site to site in a ring round the cell, or that take an antisite about half its width from the rest of the defect, were left out. Each relaxed hop was traced from end to end, in steps that move no atom by more than about 1 Å, so a short one may have no points but its ends and its top. No frequencies were calculated. Each energy is a single point on 20 k-points, with a search for lower electronic states, extrapolated from a smearing of 0.15 eV. There the program solves a few k-points and interpolates to the rest, and the search's trials take a coarser mesh. The other methods are such single points on r²SCAN's deciding structures, on 20 k-points, scaled to their own volume of RuAl: PBEsol (360 eV, lengths × 0.9975) and RPBE (360 eV, lengths × 1.0131). Lengths, charges and moments are r²SCAN's. A route is a chain of hops that carries the defect on without end, at least partly along the named direction, and its migration barrier is its highest point over that defect's lowest form. Either element could hop into the vacancy, making antisites near it (up to three in the search's starts), so the defect is any such group that lacks one Al atom, and it travels whole. Routes that need a second vacancy are left out. The clean interface has the crystal's composition, and a strongly bound defect may mean that a real one doesn't. Each migration barrier counts from the lowest state in its own cell, so where the interface binds the mover it can have a higher one than the crystal and still carry more.", "known_errors": "In random cases without a gap, a second search, twice as hard and on another potential, changed the easiest direction's value by 0.03 eV on average (2% of the mean value), and by over 0.1 eV in 4 of 32, and the other direction's by 0.02 eV on average (1% of the mean value), and by over 0.1 eV in 3 of 32. In tests, mostly of metals' grain boundaries, a new search in a cell of about twice the area changed the easiest direction's value by 0.15 eV on average (8% of the mean value), and by over 0.1 eV in 7 of 12, and the other direction's by 0.13 eV on average (6% of the mean value), and by over 0.1 eV in 3 of 11. One ordered boundary or interface at 0 K isn't a real one, which is more disordered and has many routes. ", "lab_check": "This sort missed its lab check, of activation energies along wires' interfaces. Differences between liners or caps were off by 0.39 eV, or 128% of their measured size. Real liners and caps are often amorphous, and ours are crystals.", "clean_interface": {"method": "r²SCAN", "surface_cells_of_wire_and_partner": [10, 18], "angle_between_their_shortest_lattice_vectors_deg": 5.3, "wire_strain_percent": 0, "partner_principal_strains_percent": [-2.2, -4.2], "wire_thickness_A": 12.8, "partner_thickness_A": 9.5, "wire_atoms_in_a_full_layer": 20, "wire_atoms_added_at_the_interface": 0, "wires_outer_layers": [{"atoms": 20, "spacing_from_the_partners_first_layer_A": 2.24}], "pairs_across_the_interface": {"Al-Ti": {"shortest_A": 2.73, "within_3.37_A": {"pairs_per_nm2": 25.4, "mean_A": 2.95}}, "Ru-Ti": {"shortest_A": 2.46, "within_3.67_A": {"pairs_per_nm2": 31.8, "mean_A": 2.91}}}, "work_of_separation_J_m2": 4.82, "work_of_parting_one_layer_within_the_wire_J_m2": 4.22, "found_by": "learned potentials' searches over translations and the number of the wire's formula units, with the lowest forms relaxed in r²SCAN. The orientation and termination were chosen, and the interface was kept sharp."}, "doubts": ["Some of these results are doubtful; see the notes after them."], "in_the_perfect_crystal": [{"defect": "the Al vacancy", "searched": {"PET-MAD": {"starts": 131, "forms": 96, "paths": 316}, "r²SCAN": {"forms": 9, "paths": 2, "further_tops_looked_at": 2}}, "forms": [{"form": "A", "antisites": ["Ru on Al, 4.9 Å from the empty site"], "element_of_the_empty_site": "Ru", "emptiest_Ru_site_before_it_was_emptied": {"neighbours_A": {"Al": [2.58, 2.58, 2.58, 2.58, 2.58, 2.58, 2.58, 2.58], "Ru": [2.98, 2.98, 2.98, 2.98, 2.98, 2.98]}, "next_atom_beyond_those_A": 4.22, "Voronoi_volume_A3": 13.3}, "nearest_atom_to_that_site_now_A": 2.59, "over_the_lowest_form_eV": {"r²SCAN": 0.0}}, {"form": "B", "antisites": ["Ru on Al, 2.6 Å from the empty site"], "element_of_the_empty_site": "Ru", "emptiest_Ru_site_before_it_was_emptied": {"neighbours_A": {"Al": [2.58, 2.58, 2.58, 2.58, 2.58, 2.58, 2.58, 2.58], "Ru": [2.98, 2.98, 2.98, 2.98, 2.98, 2.98]}, "next_atom_beyond_those_A": 4.22, "Voronoi_volume_A3": 13.3}, "nearest_atom_to_that_site_now_A": 2.34, "over_the_lowest_form_eV": {"r²SCAN": 0.01}}, {"form": "C", "emptiest_Al_site_before_it_was_emptied": {"neighbours_A": {"Ru": [2.58, 2.58, 2.58, 2.58, 2.58, 2.58, 2.58, 2.58], "Al": [2.98, 2.98, 2.98, 2.98, 2.98, 2.98]}, "next_atom_beyond_those_A": 4.22, "Voronoi_volume_A3": 13.3}, "nearest_atom_to_that_site_now_A": 2.48, "over_the_lowest_form_eV": {"r²SCAN": 0.76}}, {"form": "D", "antisites": ["Al on Ru, 3.0 Å from the empty site", "Ru on Al, 2.6 Å from the empty site", "Ru on Al, 2.6 Å from the empty site"], "element_of_the_empty_site": "Ru", "emptiest_Ru_site_before_it_was_emptied": {"neighbours_A": {"Al": [2.58, 2.58, 2.58, 2.58, 2.58, 2.58, 2.58, 2.58], "Ru": [2.98, 2.98, 2.98, 2.98, 2.98, 2.98]}, "next_atom_beyond_those_A": 4.22, "Voronoi_volume_A3": 13.3}, "nearest_atom_to_that_site_now_A": 2.39, "over_the_lowest_form_eV": {"r²SCAN": 1.12}}, {"form": "E", "antisites": ["Al on Ru, 4.2 Å from the empty site", "Ru on Al, 2.6 Å from the empty site", "Ru on Al, 2.6 Å from the empty site"], "element_of_the_empty_site": "Ru", "emptiest_Ru_site_before_it_was_emptied": {"neighbours_A": {"Al": [2.58, 2.58, 2.58, 2.58, 2.58, 2.58, 2.58, 2.58], "Ru": [2.98, 2.98, 2.98, 2.98, 2.98, 2.98]}, "next_atom_beyond_those_A": 4.22, "Voronoi_volume_A3": 13.3}, "nearest_atom_to_that_site_now_A": 2.31, "over_the_lowest_form_eV": {"r²SCAN": 1.13}}, {"form": "F", "antisites": ["Al on Ru, 4.2 Å from the empty site", "Ru on Al, 2.6 Å from the empty site", "Ru on Al, 2.6 Å from the empty site"], "element_of_the_empty_site": "Ru", "emptiest_Ru_site_before_it_was_emptied": {"neighbours_A": {"Al": [2.58, 2.58, 2.58, 2.58, 2.58, 2.58, 2.58, 2.58], "Ru": [2.98, 2.98, 2.98, 2.98, 2.98, 2.98]}, "next_atom_beyond_those_A": 4.22, "Voronoi_volume_A3": 13.3}, "nearest_atom_to_that_site_now_A": 2.3, "over_the_lowest_form_eV": {"r²SCAN": 1.36}}, {"form": "G", "antisites": ["Al on Ru, 3.0 Å from the empty site", "Ru on Al, 2.6 Å from the empty site", "Ru on Al, 4.9 Å from the empty site"], "element_of_the_empty_site": "Ru", "emptiest_Ru_site_before_it_was_emptied": {"neighbours_A": {"Al": [2.58, 2.58, 2.58, 2.58, 2.58, 2.58, 2.58, 2.58], "Ru": [2.98, 2.98, 2.98, 2.98, 2.98, 2.98]}, "next_atom_beyond_those_A": 4.22, "Voronoi_volume_A3": 13.3}, "nearest_atom_to_that_site_now_A": 2.54, "over_the_lowest_form_eV": {"r²SCAN": 1.44}}, {"form": "H", "antisites": ["Al on Ru, 3.0 Å from the empty site", "Ru on Al, 2.6 Å from the empty site", "Ru on Al, 2.6 Å from the empty site"], "element_of_the_empty_site": "Ru", "emptiest_Ru_site_before_it_was_emptied": {"neighbours_A": {"Al": [2.58, 2.58, 2.58, 2.58, 2.58, 2.58, 2.58, 2.58], "Ru": [2.98, 2.98, 2.98, 2.98, 2.98, 2.98]}, "next_atom_beyond_those_A": 4.22, "Voronoi_volume_A3": 13.3}, "nearest_atom_to_that_site_now_A": 2.35, "over_the_lowest_form_eV": {"r²SCAN": 1.72}}], "main_hops": [{"hop": 1, "between_forms": ["C", "B"], "atoms_that_move_A": [["Ru", 2.24]], "Ru_at_the_top": {"neighbours_A": {"Ru": [2.47, 2.48, 2.48], "Al": [2.61, 2.61, 2.61]}, "next_atom_beyond_those_A": 3.16, "Voronoi_volume_A3": 16.4, "Bader_charge_e": -0.6, "moment_muB": 0.2}, "top_over_its_two_ends_eV": {"r²SCAN": [0.73, 1.49]}, "top_over_the_lowest_form_eV": {"r²SCAN": 1.5}}, {"hop": 2, "between_forms": ["H", "B"], "atoms_that_move_A": [["Al", 2.66], ["Ru", 2.37]], "Al_at_the_top": {"neighbours_A": {"Ru": [2.53, 2.59, 2.7, 2.7, 2.83, 3.02, 3.03], "Al": [2.65, 2.69, 2.69, 2.73, 2.75, 2.76]}, "next_atom_beyond_those_A": 4.09, "Voronoi_volume_A3": 13.9, "Bader_charge_e": 1.49, "moment_muB": -0.0}, "top_over_its_two_ends_eV": {"r²SCAN": [0.89, 2.6]}, "top_over_the_lowest_form_eV": {"r²SCAN": 2.61}}], "lowest_route_in_any_direction": {"hops_in_a_repeat": 4, "repeat_A": 4.21, "highest_hop": 2, "migration_barrier_eV": {"r²SCAN": 2.61, "PBEsol": 2.68, "RPBE": 2.48}}}], "at_the_interface": [{"defect": "the Al vacancy", "searched": {"PET-MAD": {"starts": 803, "forms": 137, "paths": 274}, "r²SCAN": {"forms": 21, "paths": 6, "further_tops_looked_at": 25}}, "forms": [{"form": "A", "antisites": ["Ru on Al, 2.5 Å from the empty site"], "element_of_the_empty_site": "Ru", "emptiest_Ru_site_before_it_was_emptied": {"height_A": -3.25, "neighbours_A": {"Al": [2.48, 2.54, 2.58, 2.58, 2.58, 2.59, 2.6, 2.61], "Ru": [2.97, 2.97, 2.97, 2.99, 3.05, 3.13]}, "next_atom_beyond_those_A": 4.21, "Voronoi_volume_A3": 13.2}, "nearest_atom_to_that_site_now_A": 2.34, "over_the_lowest_form_eV": {"r²SCAN": 0.0}}, {"form": "B", "antisites": ["Ru on Al, 4.9 Å from the empty site"], "element_of_the_empty_site": "Ru", "emptiest_Ru_site_before_it_was_emptied": {"height_A": -3.28, "neighbours_A": {"Al": [2.47, 2.54, 2.58, 2.58, 2.58, 2.59, 2.6, 2.6], "Ru": [2.95, 2.97, 2.97, 2.99, 3.06, 3.16]}, "next_atom_beyond_those_A": 4.19, "Voronoi_volume_A3": 13.2}, "nearest_atom_to_that_site_now_A": 2.33, "over_the_lowest_form_eV": {"r²SCAN": 0.02}}, {"form": "C", "antisites": ["Ru on Al, 2.5 Å from the empty site"], "element_of_the_empty_site": "Ru", "emptiest_Ru_site_before_it_was_emptied": {"height_A": -3.25, "neighbours_A": {"Al": [2.48, 2.54, 2.57, 2.58, 2.58, 2.59, 2.6, 2.61], "Ru": [2.97, 2.97, 2.97, 2.99, 3.05, 3.13]}, "next_atom_beyond_those_A": 4.2, "Voronoi_volume_A3": 13.2}, "nearest_atom_to_that_site_now_A": 2.34, "over_the_lowest_form_eV": {"r²SCAN": 0.04}}, {"form": "D", "antisites": ["Ru on Al, 2.5 Å from the empty site"], "element_of_the_empty_site": "Ru", "emptiest_Ru_site_before_it_was_emptied": {"height_A": -3.24, "neighbours_A": {"Al": [2.52, 2.52, 2.58, 2.58, 2.59, 2.59, 2.61, 2.61], "Ru": [2.97, 2.97, 2.99, 2.99, 3.06, 3.07]}, "next_atom_beyond_those_A": 4.22, "Voronoi_volume_A3": 13.2}, "nearest_atom_to_that_site_now_A": 2.42, "over_the_lowest_form_eV": {"r²SCAN": 0.04}}, {"form": "E", "antisites": ["Ru on Al, 4.9 Å from the empty site"], "element_of_the_empty_site": "Ru", "emptiest_Ru_site_before_it_was_emptied": {"height_A": -3.25, "neighbours_A": {"Al": [2.48, 2.54, 2.58, 2.58, 2.58, 2.59, 2.6, 2.61], "Ru": [2.97, 2.97, 2.97, 2.99, 3.05, 3.13]}, "next_atom_beyond_those_A": 4.21, "Voronoi_volume_A3": 13.2}, "nearest_atom_to_that_site_now_A": 2.36, "over_the_lowest_form_eV": {"r²SCAN": 0.09}}, {"form": "F", "antisites": ["Ru on Al, 4.9 Å from the empty site"], "element_of_the_empty_site": "Ru", "emptiest_Ru_site_before_it_was_emptied": {"height_A": -3.25, "neighbours_A": {"Al": [2.48, 2.54, 2.57, 2.58, 2.58, 2.59, 2.6, 2.61], "Ru": [2.97, 2.97, 2.97, 2.99, 3.05, 3.13]}, "next_atom_beyond_those_A": 4.2, "Voronoi_volume_A3": 13.2}, "nearest_atom_to_that_site_now_A": 2.35, "over_the_lowest_form_eV": {"r²SCAN": 0.11}}, {"form": "G", "antisites": ["Ru on Al, 5.0 Å from the empty site"], "element_of_the_empty_site": "Ru", "emptiest_Ru_site_before_it_was_emptied": {"height_A": -3.28, "neighbours_A": {"Al": [2.47, 2.54, 2.58, 2.58, 2.58, 2.59, 2.6, 2.6], "Ru": [2.95, 2.97, 2.97, 2.99, 3.06, 3.16]}, "next_atom_beyond_those_A": 4.19, "Voronoi_volume_A3": 13.2}, "nearest_atom_to_that_site_now_A": 2.34, "over_the_lowest_form_eV": {"r²SCAN": 0.14}}, {"form": "H", "antisites": ["Ru on Al, 2.5 Å from the empty site"], "element_of_the_empty_site": "Ru", "emptiest_Ru_site_before_it_was_emptied": {"height_A": -3.28, "neighbours_A": {"Al": [2.5, 2.52, 2.58, 2.58, 2.58, 2.59, 2.6, 2.6], "Ru": [2.95, 2.96, 2.99, 3.0, 3.09, 3.15]}, "next_atom_beyond_those_A": 4.19, "Voronoi_volume_A3": 13.2}, "nearest_atom_to_that_site_now_A": 2.34, "over_the_lowest_form_eV": {"r²SCAN": 0.17}}, {"form": "I", "antisites": ["Ru on Al, 2.5 Å from the empty site"], "element_of_the_empty_site": "Ru", "emptiest_Ru_site_before_it_was_emptied": {"height_A": -3.3, "neighbours_A": {"Al": [2.47, 2.53, 2.58, 2.58, 2.58, 2.59, 2.59, 2.59], "Ru": [2.94, 2.95, 2.99, 3.0, 3.07, 3.13]}, "next_atom_beyond_those_A": 4.18, "Voronoi_volume_A3": 13.1}, "nearest_atom_to_that_site_now_A": 2.31, "over_the_lowest_form_eV": {"r²SCAN": 0.2}}, {"form": "J", "antisites": ["Ru on Al, 2.6 Å from the empty site"], "element_of_the_empty_site": "Ru", "emptiest_Ru_site_before_it_was_emptied": {"height_A": -0.96, "neighbours_A": {"Ti": [2.51, 2.64, 2.94], "Al": [2.57, 2.57, 2.61, 2.63, 2.71, 2.72], "Ru": [2.98, 3.0, 3.1, 3.13]}, "next_atom_beyond_those_A": 3.67, "Voronoi_volume_A3": 14.0}, "nearest_atom_to_that_site_now_A": 2.11, "over_the_lowest_form_eV": {"r²SCAN": 0.29}}, {"form": "K", "antisites": ["Ru on Al, 2.6 Å from the empty site"], "element_of_the_empty_site": "Ru", "emptiest_Ru_site_before_it_was_emptied": {"height_A": -0.96, "neighbours_A": {"Ti": [2.51, 2.64, 2.94], "Al": [2.57, 2.57, 2.61, 2.63, 2.71, 2.72], "Ru": [2.98, 3.0, 3.1, 3.13]}, "next_atom_beyond_those_A": 3.67, "Voronoi_volume_A3": 14.0}, "nearest_atom_to_that_site_now_A": 2.14, "over_the_lowest_form_eV": {"r²SCAN": 0.67}}, {"form": "L", "antisites": ["Ru on Al, 2.6 Å from the empty site"], "element_of_the_empty_site": "Ru", "emptiest_Ru_site_before_it_was_emptied": {"height_A": -0.95, "neighbours_A": {"Ti": [2.46, 2.57, 3.09], "Al": [2.57, 2.59, 2.64, 2.65, 2.72, 2.74], "Ru": [2.99, 3.0, 3.14]}, "next_atom_beyond_those_A": 3.15, "Voronoi_volume_A3": 14.1}, "nearest_atom_to_that_site_now_A": 2.14, "over_the_lowest_form_eV": {"r²SCAN": 0.68}}, {"form": "M", "emptiest_Al_site_before_it_was_emptied": {"height_A": -3.23, "neighbours_A": {"Ru": [2.58, 2.58, 2.59, 2.59, 2.59, 2.59, 2.73, 2.74], "Al": [2.86, 2.87, 2.99, 3.0, 3.02, 3.02]}, "next_atom_beyond_those_A": 4.13, "Voronoi_volume_A3": 13.6}, "nearest_atom_to_that_site_now_A": 2.5, "over_the_lowest_form_eV": {"r²SCAN": 1.27}}], "main_hops": [{"hop": 1, "between_forms": ["I", "J"], "atoms_that_move_A": [["Al", 2.87], ["Ru", 2.43], ["Ru", 2.21]], "Al_at_the_top": {"height_A": -1.12, "neighbours_A": {"Ru": [2.37, 2.39, 2.43]}, "next_atom_beyond_those_A": 2.81, "Voronoi_volume_A3": 17.3}, "top_over_its_two_ends_eV": {"r²SCAN": [1.95, 1.86]}, "top_over_the_lowest_form_eV": {"r²SCAN": 2.15}}, {"hop": 2, "between_forms": ["H", "L"], "atoms_that_move_A": [["Al", 2.95], ["Ru", 2.31], ["Ru", 2.14]], "Al_at_the_top": {"height_A": -1.12, "neighbours_A": {"Ru": [2.37, 2.39, 2.43]}, "next_atom_beyond_those_A": 2.77, "Voronoi_volume_A3": 17.4}, "top_over_its_two_ends_eV": {"r²SCAN": [1.99, 1.48]}, "top_over_the_lowest_form_eV": {"r²SCAN": 2.16}}, {"hop": 3, "between_forms": ["M", "L"], "atoms_that_move_A": [["Al", 2.86], ["Ru", 2.15]], "Al_at_the_top": {"height_A": -2.07, "neighbours_A": {"Ru": [2.33, 2.34, 2.4, 2.43]}, "next_atom_beyond_those_A": 2.98, "Voronoi_volume_A3": 17.2, "moment_muB": 0.0}, "top_over_its_two_ends_eV": {"r²SCAN": [1.4, 1.99]}, "top_over_the_lowest_form_eV": {"r²SCAN": 2.67}}, {"hop": 4, "between_forms": ["K", "M"], "atoms_that_move_A": [["Al", 2.87], ["Ru", 2.2]], "Al_at_the_top": {"height_A": -2.09, "neighbours_A": {"Ru": [2.32, 2.34, 2.39, 2.42]}, "next_atom_beyond_those_A": 3.01, "Voronoi_volume_A3": 17.2, "moment_muB": 0.0}, "top_over_its_two_ends_eV": {"r²SCAN": [2.05, 1.46]}, "top_over_the_lowest_form_eV": {"r²SCAN": 2.73}}], "lowest_route_along_[001]": {"hops_in_a_repeat": 6, "repeat_A": {"[001]": 8.95, "[1-10]": 4.22}, "highest_hop": 4, "migration_barrier_eV": {"r²SCAN": 2.73, "PBEsol": 2.67, "RPBE": 2.42}}, "lowest_route_along_[1-10]": {"hops_in_a_repeat": 6, "repeat_A": {"[001]": 8.95, "[1-10]": 4.22}, "highest_hop": 4, "migration_barrier_eV": {"r²SCAN": 2.73, "PBEsol": 2.67, "RPBE": 2.42}}}], "result": {"in the perfect crystal": {"migration_barrier_eV": {"r²SCAN": 2.61, "PBEsol": 2.68, "RPBE": 2.48}}, "along [001]": {"migration_barrier_eV": {"r²SCAN": 2.73, "PBEsol": 2.67, "RPBE": 2.42}}, "along [1-10]": {"migration_barrier_eV": {"r²SCAN": 2.73, "PBEsol": 2.67, "RPBE": 2.42}}, "segregation_energy_eV_negative_if_bound": {"r²SCAN": -0.77, "PBEsol": -0.85, "RPBE": -0.8}, "easiest_top_over_the_lowest_state_in_the_perfect_crystal_eV": {"r²SCAN": 1.96, "PBEsol": 1.82, "RPBE": 1.63}, "easiest_direction_less_the_perfect_crystal_eV": {"r²SCAN": 0.12, "PBEsol": -0.01, "RPBE": -0.06}, "agreement": "The methods disagree on the sign. In RPBE the migration barrier is lower along the interface. In r²SCAN the migration barrier is higher along the interface. In PBEsol the difference is within 0.05 eV of zero. They span 0.18 eV, or 150% of the largest.", "with_the_segregation_energy_counted": {"about": "That difference plus the segregation energy is the change in the activation energy of the flux that this defect carries, while it's dilute and in equilibrium with the perfect crystal. A strongly bound one soon fills its sites, and then gains less. Another defect may carry more.", "easiest_direction_less_the_perfect_crystal_eV": {"r²SCAN": -0.65, "PBEsol": -0.86, "RPBE": -0.85}, "agreement": "The methods agree on the sign. In r²SCAN, PBEsol and RPBE that flux has a lower activation energy along the interface. They span 0.21 eV, or 24% of the largest."}, "log10_rates": {"about": "The common logarithm of (kT/h) exp(−E/kT), per second, with that migration barrier as E. The prefactor is assumed, and entropies and correlation are left out, so it may be off by a few powers of ten. It's for a defect that is already there.", "at_100_C": {"easiest direction": {"r²SCAN": -24.0, "PBEsol": -23.2, "RPBE": -19.8, "spread": 4.2}, "perfect crystal": {"r²SCAN": -22.4, "PBEsol": -23.3, "RPBE": -20.6, "spread": 2.7}}, "at_400_C": {"easiest direction": {"r²SCAN": -7.3, "PBEsol": -6.8, "RPBE": -5.0, "spread": 2.3}, "perfect crystal": {"r²SCAN": -6.4, "PBEsol": -6.9, "RPBE": -5.4, "spread": 1.5}}}}, "structures": {"of": "the Al vacancy, at the interface, relaxed in r²SCAN", "cell_A": [[8.9482, 4.2182, 0.0], [-2.9827, 12.6547, 0.0], [-0.1492, -0.9537, 22.2344]], "interface_at_z_A": 11.12, "symbols": "Ru Ru Ru Ru Ru Ru Ru Ru Ru Ru Ti Ti Ti Ti Ti Ti Ti Ti Ti Ti Ti Ti Ti Ti Ti Ti Ti Ti Al Al Al Al Al Al Al Al Al Al Ru Ru Ru Ru Ru Ru Ru Ru Ru Ru Ru Ru Ru Ru Ru Ru Ru Ru Ru Ru Ru Ru Ru Ru Ru Ru Ru Ru Ru Ru Ru Ru Ru Ru Ru Ru Ru Ru Ru Ru Ru Ru Ru Ru Ru Ru Ru Ru Ru Ru Ti Ti Ti Ti Ti Ti Ti Ti Ti Ti Ti Ti Ti Ti Ti Ti Ti Ti Ti Ti Ti Ti Ti Ti Ti Ti Ti Ti Ti Ti Ti Ti Ti Ti Ti Ti Ti Ti Ti Ti Ti Ti Ti Ti Ti Ti Ti Ti Ti Ti Ti Ti Ti Ti Al Al Al Al Al Al Al Al Al Al Al Al Al Al Al Al Al Al Al Al Al Al Al Al Al Al Al Al Al Al Al Al Al Al Al Al Al Al Al Al Al Al Al Al Al Al Al Al Al", "lowest_form_A": [[-0.14, -0.89, 21.57], [-0.09, 3.38, 21.46], [-0.14, 7.58, 21.45], [-0.17, 11.75, 21.54], [2.89, 3.37, 21.54], [2.87, 7.56, 21.46], [2.82, 11.73, 21.48], [5.86, 3.34, 21.57], [5.86, 7.55, 21.42], [5.82, 11.78, 21.43], [5.66, 13.47, 19.33], [6.72, 10.92, 19.28], [-1.22, 3.97, 19.33], [-0.05, 1.44, 19.28], [3.97, 11.2, 19.32], [4.97, 8.47, 19.32], [6.04, 5.85, 19.37], [7.35, 3.35, 19.55], [1.17, 11.45, 19.47], [2.27, 8.81, 19.4], [3.26, 6.08, 19.41], [4.46, 3.52, 19.54], [2.78, 13.7, 19.25], [-0.48, 9.04, 19.4], [0.5, 6.36, 19.38], [1.59, 3.73, 19.47], [2.86, 1.25, 19.24], [-1.7, 11.62, 19.53], [1.38, 1.24, 21.7], [1.42, 5.46, 21.79], [1.3, 9.68, 21.8], [4.34, 1.22, 21.7], [4.41, 5.44, 21.79], [4.32, 9.67, 21.76], [4.3, 13.88, 21.74], [7.38, 5.45, 21.75], [-1.6, 5.46, 21.75], [-1.68, 9.68, 21.79], [0.04, 2.19, 1.52], [0.03, 6.4, 1.54], [0.0, 10.62, 1.56], [3.01, 2.18, 1.51], [3.02, 6.4, 1.56], [3.0, 10.62, 1.55], [2.99, 14.83, 1.52], [6.01, 6.41, 1.55], [5.99, 10.62, 1.54], [5.96, 14.83, 1.54], [0.03, 4.29, 3.63], [0.02, 8.51, 3.61], [0.03, 12.72, 3.61], [3.01, 4.29, 3.63], [3.01, 8.51, 3.61], [3.0, 12.72, 3.62], [5.98, 4.29, 3.63], [6.0, 8.51, 3.62], [5.98, 12.72, 3.62], [0.02, 0.07, 3.65], [0.03, 6.4, 5.78], [0.01, 10.62, 5.78], [3.0, 2.18, 5.76], [3.02, 6.4, 5.77], [3.0, 10.62, 5.78], [3.01, 14.85, 5.77], [6.01, 6.39, 5.78], [5.99, 10.62, 5.78], [5.98, 14.85, 5.78], [0.03, 2.17, 5.77], [0.03, 8.49, 7.84], [-0.06, 12.71, 7.84], [3.06, 4.31, 7.88], [3.0, 8.51, 7.84], [2.96, 12.71, 7.83], [6.05, 4.29, 7.94], [6.0, 8.52, 7.83], [5.98, 12.74, 7.86], [7.54, 4.26, 10.21], [0.06, 4.28, 7.87], [-0.04, 10.64, 10.19], [2.96, 2.15, 10.04], [3.06, 6.46, 10.15], [2.96, 10.6, 10.17], [2.97, 14.78, 10.04], [6.06, 6.45, 10.06], [5.99, 10.61, 10.17], [5.93, 14.72, 10.11], [0.02, 2.21, 10.06], [0.05, 6.37, 10.19], [4.3, 14.48, 12.16], [5.37, 11.84, 12.26], [6.35, 9.18, 12.21], [7.58, 6.62, 12.12], [2.61, 12.12, 12.21], [3.6, 9.39, 12.23], [4.72, 6.74, 12.14], [6.1, 4.29, 12.27], [-0.17, 12.36, 12.21], [0.9, 9.74, 12.31], [1.91, 7.01, 12.32], [3.11, 4.5, 12.36], [4.41, 2.04, 12.03], [-1.86, 10.03, 12.23], [-0.84, 7.3, 12.34], [0.23, 4.76, 12.28], [1.52, 2.22, 12.08], [-0.07, -0.09, 12.29], [5.55, 13.46, 14.53], [6.67, 10.82, 14.6], [-1.14, 4.04, 14.58], [0.06, 1.52, 14.54], [3.87, 11.07, 14.55], [5.0, 8.45, 14.58], [6.18, 5.93, 14.56], [7.39, 3.37, 14.68], [1.08, 11.36, 14.6], [2.2, 8.7, 14.62], [3.36, 6.16, 14.61], [4.56, 3.6, 14.6], [2.74, 13.71, 14.48], [-0.6, 8.98, 14.6], [0.55, 6.36, 14.65], [1.68, 3.81, 14.61], [2.9, 1.31, 14.48], [-1.71, 11.6, 14.61], [4.2, 14.39, 17.0], [5.33, 11.85, 16.98], [6.47, 9.25, 17.02], [7.58, 6.61, 16.98], [2.51, 12.06, 17.0], [3.68, 9.51, 17.0], [4.8, 6.86, 17.02], [5.97, 4.26, 17.1], [-0.3, 12.26, 17.05], [0.88, 9.74, 17.04], [2.01, 7.13, 17.07], [3.15, 4.49, 17.11], [4.34, 1.97, 16.96], [-1.92, 9.96, 17.03], [-0.79, 7.39, 17.02], [0.34, 4.76, 17.08], [1.47, 2.18, 16.99], [-0.13, -0.18, 17.09], [1.52, 4.3, 1.52], [1.51, 8.51, 1.5], [1.51, 12.72, 1.51], [4.5, 4.29, 1.54], [4.51, 8.52, 1.5], [4.49, 12.72, 1.5], [7.48, 4.29, 1.55], [7.5, 8.52, 1.5], [-1.49, 8.51, 1.5], [-1.49, 12.73, 1.54], [1.52, 6.4, 3.67], [1.51, 10.61, 3.68], [4.5, 2.18, 3.66], [4.51, 6.4, 3.68], [4.5, 10.62, 3.67], [4.48, 14.84, 3.66], [7.49, 6.4, 3.66], [-1.47, 6.4, 3.67], [-1.48, 10.62, 3.67], [1.53, 2.18, 3.65], [1.52, 8.51, 5.71], [1.5, 12.73, 5.71], [4.51, 4.29, 5.75], [4.51, 8.51, 5.72], [4.49, 12.73, 5.73], [7.46, 4.29, 5.74], [7.5, 8.51, 5.73], [-1.48, 8.51, 5.73], [-1.46, 12.73, 5.7], [1.54, 4.3, 5.74], [1.49, 10.6, 7.89], [4.48, 2.18, 7.84], [4.52, 6.41, 7.88], [4.49, 10.62, 7.88], [4.48, 14.82, 7.87], [7.5, 6.4, 7.86], [-1.45, 6.4, 7.89], [-1.47, 10.58, 7.88], [1.53, 2.21, 7.84], [1.54, 6.39, 7.9], [1.42, 12.72, 9.82], [4.53, 4.29, 9.94], [4.54, 8.52, 9.82], [4.4, 12.68, 9.83], [7.53, 8.52, 9.83], [-1.45, 8.46, 9.86], [-1.64, 12.71, 9.79], [1.6, 4.32, 9.89], [1.52, 8.5, 9.87]], "top_of_the_easiest_route_A": [[-0.14, -0.89, 21.57], [-0.09, 3.38, 21.46], [-0.14, 7.58, 21.45], [-0.17, 11.75, 21.54], [2.89, 3.37, 21.54], [2.87, 7.56, 21.46], [2.82, 11.73, 21.48], [5.86, 3.34, 21.57], [5.86, 7.55, 21.42], [5.82, 11.78, 21.43], [5.66, 13.47, 19.33], [6.72, 10.92, 19.28], [-1.22, 3.97, 19.33], [-0.05, 1.44, 19.28], [3.97, 11.2, 19.32], [4.97, 8.47, 19.32], [6.04, 5.85, 19.37], [7.35, 3.35, 19.55], [1.17, 11.45, 19.47], [2.27, 8.81, 19.4], [3.26, 6.08, 19.41], [4.46, 3.52, 19.54], [2.78, 13.7, 19.25], [-0.48, 9.04, 19.4], [0.5, 6.36, 19.38], [1.59, 3.73, 19.47], [2.86, 1.25, 19.24], [-1.7, 11.62, 19.53], [1.38, 1.24, 21.7], [1.42, 5.46, 21.79], [1.3, 9.68, 21.8], [4.34, 1.22, 21.7], [4.41, 5.44, 21.79], [4.32, 9.67, 21.76], [4.3, 13.88, 21.74], [7.38, 5.45, 21.75], [-1.6, 5.46, 21.75], [-1.68, 9.68, 21.79], [0.04, 2.19, 1.52], [0.02, 6.4, 1.54], [0.0, 10.62, 1.57], [3.0, 2.18, 1.5], [3.02, 6.4, 1.56], [3.0, 10.62, 1.56], [2.99, 14.82, 1.52], [6.01, 6.41, 1.55], [5.98, 10.62, 1.54], [5.96, 14.82, 1.54], [0.03, 4.29, 3.6], [-0.0, 8.5, 3.58], [0.02, 12.71, 3.63], [3.01, 4.28, 3.63], [3.01, 8.51, 3.6], [2.99, 12.71, 3.62], [5.99, 4.28, 3.64], [5.99, 8.51, 3.6], [5.98, 12.71, 3.61], [0.01, 0.06, 3.64], [0.02, 6.4, 5.77], [0.0, 10.62, 5.78], [3.0, 2.18, 5.75], [2.99, 6.4, 5.76], [3.03, 10.62, 5.87], [2.99, 14.84, 5.77], [6.0, 6.4, 5.76], [5.95, 10.63, 5.86], [5.98, 14.83, 5.78], [0.03, 2.18, 5.75], [0.01, 8.5, 7.84], [-0.02, 12.72, 7.85], [3.03, 4.3, 7.87], [2.88, 8.45, 7.68], [3.01, 12.67, 7.81], [5.98, 4.3, 7.89], [6.09, 8.45, 7.74], [5.93, 12.66, 7.8], [0.01, 0.05, 7.89], [0.05, 4.29, 7.85], [-0.04, 10.61, 10.2], [2.98, 2.22, 10.06], [3.09, 6.53, 10.12], [2.82, 10.77, 10.29], [2.97, 14.83, 10.08], [5.99, 6.54, 10.05], [6.11, 10.64, 10.33], [5.93, 14.8, 10.15], [0.05, 2.22, 10.06], [0.05, 6.42, 10.19], [4.32, 14.54, 12.12], [5.44, 11.94, 12.31], [6.44, 9.24, 12.3], [7.55, 6.62, 12.04], [2.67, 12.17, 12.28], [3.72, 9.3, 11.94], [4.71, 6.7, 12.09], [6.0, 4.31, 12.4], [-0.12, 12.36, 12.26], [1.0, 9.79, 12.32], [1.94, 7.02, 12.26], [3.1, 4.5, 12.37], [4.42, 2.06, 12.08], [-1.8, 10.07, 12.27], [-0.77, 7.38, 12.32], [0.23, 4.75, 12.29], [1.51, 2.21, 12.09], [-0.04, -0.07, 12.35], [5.57, 13.51, 14.55], [6.73, 10.88, 14.64], [-1.11, 4.04, 14.61], [0.05, 1.55, 14.53], [3.91, 11.01, 14.5], [5.0, 8.48, 14.52], [6.21, 5.98, 14.55], [7.41, 3.39, 14.65], [1.09, 11.38, 14.65], [2.28, 8.74, 14.56], [3.39, 6.15, 14.61], [4.54, 3.61, 14.66], [2.79, 13.74, 14.52], [-0.55, 8.99, 14.59], [0.58, 6.4, 14.62], [1.71, 3.84, 14.64], [2.92, 1.31, 14.5], [-1.68, 11.63, 14.63], [4.21, 14.42, 17.01], [5.33, 11.86, 16.98], [6.47, 9.25, 17.02], [7.6, 6.62, 16.99], [2.54, 12.06, 17.01], [3.7, 9.51, 16.97], [4.82, 6.88, 17.0], [5.98, 4.27, 17.12], [-0.28, 12.27, 17.07], [0.91, 9.74, 17.04], [2.02, 7.14, 17.05], [3.15, 4.51, 17.12], [4.34, 1.96, 16.97], [-1.9, 9.96, 17.03], [-0.78, 7.4, 17.03], [0.34, 4.78, 17.08], [1.48, 2.19, 16.98], [-0.12, -0.18, 17.1], [1.53, 4.3, 1.5], [1.51, 8.51, 1.49], [1.5, 12.72, 1.51], [4.51, 4.29, 1.54], [4.51, 8.51, 1.49], [4.48, 12.72, 1.5], [7.48, 4.29, 1.55], [7.49, 8.51, 1.48], [-1.5, 8.51, 1.48], [-1.48, 12.73, 1.54], [1.51, 6.4, 3.66], [1.52, 10.61, 3.71], [4.49, 2.17, 3.65], [4.51, 6.39, 3.67], [4.49, 10.61, 3.69], [4.48, 14.82, 3.67], [7.49, 6.4, 3.66], [-1.49, 6.39, 3.69], [-1.5, 10.61, 3.67], [1.52, 2.17, 3.64], [1.45, 8.52, 5.63], [1.49, 12.73, 5.72], [4.49, 4.3, 5.74], [4.51, 8.49, 5.68], [4.48, 12.75, 5.69], [7.48, 4.28, 5.75], [7.52, 8.52, 5.67], [-1.47, 8.51, 5.71], [-1.49, 12.73, 5.73], [1.52, 4.29, 5.73], [1.45, 10.63, 7.92], [4.49, 2.16, 7.85], [4.49, 6.43, 7.87], [4.45, 9.51, 9.03], [4.47, 14.83, 7.87], [7.52, 6.36, 7.85], [-1.45, 6.39, 7.91], [-1.52, 10.58, 7.89], [1.52, 2.19, 7.84], [1.5, 6.36, 7.9], [1.42, 12.81, 9.82], [4.52, 4.34, 9.94], [4.45, 12.71, 9.82], [7.44, 4.34, 9.94], [7.54, 8.53, 9.84], [-1.51, 8.53, 9.83], [-1.52, 12.74, 9.9], [1.59, 4.36, 9.9], [1.54, 8.53, 9.84]]}, "notes_on_the_results": {"doubts": ["For the Al vacancy, at the interface: the host can rebuild around it into a structure that is 1.31 eV lower in r²SCAN, at the relaxations' settings. That was set aside, so its forms here are only metastable, and a route through rebuilt ones might have a lower top.", "For the Al vacancy, in the perfect crystal: the final single point at its lowest form is magnetic, which lowers it by 0.44 eV in r²SCAN, 0.11 eV in PBEsol and 0.19 eV in RPBE, and it wasn't relaxed in that state.", "For the Al vacancy, in the perfect crystal: the final single point at its highest point in any direction is magnetic, which lowers it by 0.10 eV in r²SCAN, and it wasn't relaxed in that state."]}, "run_times": ["search for forms and paths on the learned potential PET-MAD (191 atoms): 17,306 s on 16 vCPUs (AMD EPYC).", "r²SCAN relaxations of forms, paths and saddles in the DFT code, 58 runs (127 to 191 atoms): 115 to 6,917 s each on 8 vCPUs (AMD EPYC, AMD EPYC 9755, Intel Xeon).", "search for forms and paths on the learned potential PET-MAD, 15 runs (127 to 191 atoms): 6 to 3,235 s each on 8 vCPUs (AMD EPYC, Intel Xeon).", "r²SCAN single point, with a search for lower electronic states, in the DFT code, 17 runs (191 atoms): 61 to 100 s each on one H100.", "PBEsol stresses of the perfect crystal, for its lattice, in the DFT code (2 atoms): 5 s on 16 vCPUs (AMD EPYC).", "PBEsol single point, with a search for lower electronic states, in the DFT code, 4 runs (191 atoms): 29 to 33 s each on one H100.", "RPBE stresses of the perfect crystal, for its lattice, in the DFT code (2 atoms): 5 s on 16 vCPUs (AMD EPYC).", "RPBE single point, with a search for lower electronic states, in the DFT code, 4 runs (191 atoms): 27 to 36 s each on one H100.", "r²SCAN single point, with a search for lower electronic states, in the DFT code, 12 runs (127 to 192 atoms): 28 to 64 s each on one H200.", "PBEsol single point, with a search for lower electronic states, in the DFT code, 5 runs (127 to 192 atoms): 17 to 25 s each on one H200.", "RPBE single point, with a search for lower electronic states, in the DFT code, 5 runs (127 to 192 atoms): 17 to 30 s each on one H200."]}